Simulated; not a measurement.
{"formula": "RaVS3", "space_group": "Cmc2_1", "property": "magnetic ground state among collinear orders", "method": {"name": "r²SCAN", "program": "dft", "known_error": "On insulators without a U in our tests, it told rightly whether a magnet has a net moment or is an antiferromagnet in 124 of 135, missed measured ordered moments by 0.4 μB on average, and gave an order to 9 of 22 that really have none."}, "notes": ["The moments are spins alone, and a site's is that within a sphere whose radius is about 0.4 of its atom's shortest bond.", "A label such as S1 counts that element's sites, in the structure's order.", "The values with spin–orbit coupling rest on a further run, with no atom moved and the spins started along c. All the others leave it out.", "Nearly all the compounds of Ra from which the hull is built are copies of like elements' compounds, so a missing competing phase is likelier than usual."], "caution": "Some of these results are doubtful; see the notes after them.", "values": {"magnetic_order": "ferromagnetic", "kind_of_order_is_decided_in_this_method": false, "net_moment_μB_per_formula_unit": 1.0, "magnetisation_T": 0.096, "site_moments_μB": {"V": 0.91, "S1": -0.05, "S2": -0.03}, "with_spin_orbit": {"sizes_of_spin_moments_μB": {"V": 0.91}, "net_spin_moment_μB_per_formula_unit": 1.0}, "without_it_on_the_same_k_points": {"sizes_of_spin_moments_μB": {"V": 0.91}, "net_spin_moment_μB_per_formula_unit": 1.0}, "list_of_orders": [{"order": "spins opposed in none of the V–V pairs at 3.06 Å, half at 6.81 Å and all at 6.92 Å", "energy_meV_per_magnetic_atom": -0.1}, {"order": "parallel spins", "energy_meV_per_magnetic_atom": 0}, {"order": "spins opposed in none of the V–V pairs at 3.06 Å, all at 6.81 Å and none at 6.92 Å", "energy_meV_per_magnetic_atom": 2.1}, {"order": "spins opposed in half of the V–V pairs at 3.06 Å, half at 6.81 Å and all at 6.92 Å", "energy_meV_per_magnetic_atom": 16.4}, {"order": "spins opposed in all of the V–V pairs at 3.06 Å, half at 6.81 Å and all at 6.92 Å", "energy_meV_per_magnetic_atom": 28}]}, "structure": {"cell": {"a": 6.924, "b": 12.075, "c": 5.818}, "sites": [["Ra", "4a", 0, 0.1658, 0], ["V", "4a", 0, 0.4606, 0.3047], ["S", "4a", 0, 0.3072, 0.4908], ["S", "8b", 0.2286, 0.4356, 1.0075]], "relaxed_in": "r²SCAN", "starting_structure": "a guess, made by putting other elements into another crystal's structure, with its cell estimated from like compounds, by learned potentials and a fit to DFT's volumes"}, "ground_state": {"method": "r²SCAN", "program": "dft", "energy_above_hull_meV_per_atom": 0}, "notes_on_the_results": {"notes": ["By their coarse meshes of k-points, the list's energies can be several meV off.", "The magnetic order is undecided, since the lowest states are too close to rank with confidence. One of them has opposed spins and no net moment, and the values are for another.", "No state is clearly lower than this one, of those found from ten collinear starts. The list's distances and energies, per V, are from rougher runs with fewer k-points, on the structure relaxed from parallel spins. With the full k-points, and relaxed only where that promised a gain, the best other state lies 0.2 meV per V lower. That is so slight that parallel spins are shown by convention. The gap depends on the order: in r²SCAN and on the same k-points, another state, with opposed spins and no net moment, has a gap that is 0.05 eV wider. In the rougher runs, an opposed order at +2.1 meV per V has a gap in r²SCAN that is 0.14 eV wider than parallel spins'. The list leaves out further states, from +18.6 up.", "Without a U, the gap in r²SCAN of a compound with moments on an open d shell can be several times too narrow."]}}